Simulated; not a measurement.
{"material": "F-43m BN(110) on P-3m1 Pr₂O₂Se(0001)", "family": "junctions of semiconductors and insulators", "design": {"substrate": "Pr2O2Se", "film": "BN F-43m", "fit": 1}, "method": "One abrupt interface between two stoichiometric slabs in vacuum, at 0 K, with the film strained to the substrate. Indices are on the axes of each space group's standard setting. Each crystal was relaxed beforehand in r²SCAN+rVV10 in VASP. The learned potential PET-MAD ranked its faces and endings, and with D3 chose the arrangement, and but for magnetic metals and some other magnets set the film's thinning and inner displacements and each slab's far face, which DFT holds as they are. r²SCAN+rVV10 in our DFT code (PAW, 480 eV, dipole correction) relaxed up to 6 Å on each side of the interface, and the same atoms of each slab alone, for up to three pairs of endings. The values are those of the pair with the highest work of separation less the cost of its two cuts, which is the potential's less what the bare slabs gain in DFT. Band edges are those of the unstrained bulk crystals in HSE06, plus any spin–orbit shift from r²SCAN in VASP, lined up by the atoms' potentials in each slab's middle, and followed to the interface along any field there.", "check_against_measurements": {"summary": "The valence offsets were compared with published measurements on 103 pairs, whatever face was measured, and the conduction offsets on 40, many of them derived from measured gaps. They were 0.91 and 0.93 eV off (root mean square). Half of the valence offsets were within 0.38 eV, but 19 missed by over 1 eV, and the worst by 3.9 eV. Sorted afterwards, those with a face that is said to be made neutral by a partly filled plane, or with a warning of a field, did no better than predicting no change, and those with a gap of over 6 eV were about 1.2 eV off. The work and the dipole are unchecked. About a fifth of the library was added after this comparison: most of its magnets, ordered alloys and semimetals, every crystal of over 24 atoms, and those with Pr, Nd or a noble gas.", "properties": {"valence offset": {"bar": "missed, with a mean error in a change of 0.92 eV, against a bar of 0.35 and 1.76 for predicting no change", "least_change_taken_as_resolved": "0.95 eV"}, "conduction offset": {"bar": "missed, with a mean error in a change of 0.70 eV, against a bar of 0.35 and 1.42 for predicting no change", "least_change_taken_as_resolved": "0.95 eV"}}}, "known_limit": "Our DFT code often warns that a k-mesh, which is shifted off Γ, lacks the crystal's symmetry. For 107 bulk crystals with that warning, the HSE06 gaps were within 0.1 eV of VASP's. Its effect on the slabs is untested.", "warnings": ["The 4f electrons of Pr are held in the core, as for a trivalent atom, by pslibrary's PAW files with an added f projector that was set by agreement with VASP.", "In real Pr₂O₂Se, 4f levels can lie inside this gap, which may then be narrower, and neither code has them.", "Nothing tests how far the two crystals would react in time, or whether this interface could be grown. Other faces, endings or oxygen contents can give very different values."], "substrate": {"formula": "Pr2O2Se", "space_group": "P-3m1", "lattice_lengths_A": [4.028, 4.028, 7.082], "face": "(0001)", "cells_in_the_ending": 1, "outer_planes_before_relaxing": "O, Pr at 0.6 Å, Se at 2.7 Å", "on_the_relaxed_bare_face": "each element's outermost atom lies at a depth of 0.0 Å for O, 0.6 Å for Pr and 2.6 Å for Se", "hse06_gap_eV": 3.0, "r2scan_rvv10_gap_without_spin_orbit_coupling_eV": 2.47, "spin_orbit_coupling_included": true, "bare_ionisation_energy_eV": 4.86, "bare_electron_affinity_eV": 1.85}, "film": {"formula": "BN", "space_group": "F-43m", "lattice_lengths_A": [3.611, 3.611, 3.611], "face": "(110)", "cells_in_the_ending": 1, "outer_planes_before_relaxing": "BN, BN at 1.3 Å, BN at 2.6 Å", "on_the_relaxed_bare_face": "each element's outermost atom lies at a depth of 0.0 Å for N and 0.2 Å for B", "note": "The lattice lengths are the unstrained crystal's, and the bare levels the strained film's.", "hse06_gap_eV": 5.79, "r2scan_rvv10_gap_without_spin_orbit_coupling_eV": 4.96, "spin_orbit_coupling_included": false, "bare_ionisation_energy_eV": 7.91, "bare_electron_affinity_eV": 2.12}, "fit": "8 cells of BN(110) on 5 of Pr₂O₂Se(0001), with [001] along [1-100], in 70.3 Å² and 251 atoms; the film is strained by −1.4% and −3.4% in the plane and +0.9% along its normal", "values": {"valence_offset_eV": -0.98, "conduction_offset_eV": 1.81, "work_of_separation_J_per_m2": 1.72, "shortest_distance_across_A": 1.5, "interface_dipole_eV": 2.08, "alignment": "straddling (type I), with the lower conduction edge in Pr₂O₂Se and the higher valence edge in Pr₂O₂Se"}, "standard_errors": {}, "definitions": {"valence_offset_eV": "The film's valence edge less the substrate's.", "conduction_offset_eV": "The film's conduction edge less the substrate's.", "work_of_separation_J_per_m2": "The energy to part the interface into two relaxed slabs, with the film still strained.", "shortest_distance_across_A": "The shortest distance between an atom of the substrate and one of the film.", "interface_dipole_eV": "How far joining raises the film's levels against the substrate's, from where a common vacuum level puts them."}, "search": ["the learned potential PET-MAD, with D3's dispersion, relaxed 32 placings, and has a work of separation of 1.79 J/m² for this one", "Pr₂O₂Se ends, before relaxing and in one cell of its face, in O, Pr at 0.6 Å, Se at 2.7 Å", "BN ends, before relaxing and in one cell of its face, in BN, BN at 1.3 Å, BN at 2.6 Å", "the potential has no spin, and was given La in place of Pr"], "other_endings": [], "bonding": "shortest distance across 1.50 Å (B–O, the film's atom first); contacts within 1.17 times their covalent radii and 0.7 Å of both atoms' shortest: B–O 4.3 per nm² at 1.50 Å, N–Pr 11.4 per nm² at 2.58–2.93 Å, B–Pr 7.1 per nm² at 3.11–3.22 Å", "structure": {"cell_A": [[0.0, 6.977, 0.0], [-10.071, -3.489, 0.0], [0.0, 0.0, 48.0]], "symbols": "O Pr Se Pr O O Pr Se Pr O O Pr Se Pr O O Pr Se Pr O O Pr Se Pr O O Pr Se Pr O O Pr Se Pr O O Pr Se Pr O O Pr Se Pr O O Pr Se Pr O O Pr Se Pr O O Pr Se Pr O O Pr Se Pr O O Pr Se Pr O O Pr Se Pr O B N B N B N B N B N B N B N B N B N B N B N B N B N B N B N B N B N B N B N B N B N B N B N B N B N B N B N B N B N B N B N B N B N B N B N B N B N B N B N B N B N B N B N B N B N B N B N B N B N B N B N B N B N B N B N B N B N B N B N B N B N B N B N B N B N B N B N B N B N B N B N B N B N B N B N B N B N B N B N B N B N B N B N B N B N B N B N B N", "substrate_atoms": 75, "positions_from_the_learned_potential_A": [[-8.06, 2.32, 6.89], [-6.05, 1.16, 7.45], [-8.06, 0.0, 9.54], [-8.06, 2.33, 11.64], [-6.04, 1.16, 12.25], [-8.06, 2.33, 14.03], [-6.04, 1.16, 14.64], [-8.06, -0.0, 16.68], [-8.06, 2.33, 18.72], [-6.04, 1.16, 19.33], [-8.06, 2.33, 21.11], [-6.04, 1.17, 21.74], [-7.98, 0.03, 23.72], [-8.15, 2.4, 25.78], [-6.35, 1.14, 26.78], [-4.03, 2.32, 6.89], [-2.02, 1.16, 7.45], [-4.03, 0.0, 9.54], [-4.03, 2.33, 11.64], [-2.01, 1.16, 12.25], [-4.03, 2.33, 14.03], [-2.01, 1.16, 14.64], [-4.03, -0.0, 16.68], [-4.03, 2.33, 18.72], [-2.01, 1.16, 19.33], [-4.03, 2.33, 21.11], [-2.03, 1.17, 21.74], [-4.03, 0.01, 23.95], [-4.03, 2.27, 26.09], [-1.72, 1.14, 26.79], [-6.04, -1.16, 6.89], [-4.03, 4.65, 7.45], [-6.04, 3.49, 9.54], [-6.04, -1.16, 11.64], [-4.03, 4.65, 12.25], [-6.04, -1.16, 14.03], [-4.03, 4.65, 14.64], [-6.04, 3.49, 16.68], [-6.04, -1.16, 18.72], [-4.03, 4.65, 19.33], [-6.04, -1.16, 21.11], [-4.03, 4.65, 21.76], [-5.94, 3.44, 23.87], [-6.13, -1.19, 25.94], [-4.03, 4.62, 26.78], [-0.0, 2.32, 6.89], [-8.06, -2.33, 7.45], [-0.0, 0.0, 9.54], [-0.0, 2.33, 11.64], [-8.06, -2.33, 12.25], [-0.0, 2.33, 14.03], [-8.06, -2.33, 14.64], [0.0, 0.0, 16.68], [-0.0, 2.33, 18.72], [-8.06, -2.33, 19.33], [-0.0, 2.33, 21.11], [-8.06, -2.33, 21.76], [-0.08, 0.03, 23.72], [-9.99, -1.09, 25.78], [-8.08, -2.31, 26.07], [-2.02, 5.81, 6.89], [-0.0, 4.65, 7.45], [-2.02, 3.49, 9.54], [-2.01, 5.81, 11.64], [-0.0, 4.65, 12.25], [-2.01, 5.81, 14.03], [-0.0, 4.65, 14.64], [-2.01, 3.49, 16.68], [-2.01, 5.81, 18.72], [-0.0, 4.65, 19.33], [-2.01, 5.81, 21.11], [-0.01, 4.65, 21.76], [-2.13, 3.44, 23.87], [-1.94, 5.78, 25.94], [-10.06, 1.18, 26.07], [-4.03, 3.84, 40.88], [-5.29, 3.19, 41.11], [-5.29, 2.28, 39.84], [-4.03, 1.42, 39.82], [-4.03, 0.54, 38.5], [-5.29, 3.15, 38.51], [-5.29, 2.29, 37.23], [-4.03, 1.41, 37.23], [-4.03, 4.03, 35.94], [-5.29, 3.15, 35.94], [-5.29, 2.29, 34.66], [-4.03, 1.41, 34.66], [-4.03, 0.54, 33.37], [-5.29, 3.15, 33.37], [-5.29, 2.29, 32.08], [-4.03, 1.41, 32.08], [-4.03, 0.54, 30.83], [-5.29, 3.15, 30.8], [-5.29, 2.3, 29.5], [-4.03, 1.43, 29.49], [-4.03, 0.31, 28.5], [-5.29, 3.2, 28.23], [-4.03, 0.36, 40.88], [-5.29, -0.3, 41.11], [-5.29, -1.21, 39.84], [-4.03, 4.91, 39.82], [-4.03, 4.03, 38.5], [-5.29, -0.34, 38.51], [-5.29, -1.2, 37.23], [-4.03, 4.9, 37.23], [-4.03, 0.54, 35.94], [-5.29, -0.33, 35.94], [-5.29, -1.2, 34.66], [-4.03, 4.9, 34.66], [-4.03, 4.03, 33.37], [-5.29, -0.33, 33.37], [-5.29, -1.2, 32.08], [-4.03, 4.9, 32.08], [-4.03, 4.03, 30.79], [-5.29, -0.33, 30.81], [-5.29, -1.2, 29.52], [-4.03, 4.92, 29.5], [-4.03, 4.07, 28.17], [-5.29, -0.33, 28.27], [-6.55, 3.84, 40.88], [-7.81, 3.19, 41.11], [-7.81, 2.28, 39.84], [-6.55, 1.42, 39.82], [-6.55, 0.54, 38.5], [-7.81, 3.15, 38.51], [-7.81, 2.29, 37.23], [-6.55, 1.41, 37.23], [-6.55, 4.03, 35.94], [-7.81, 3.15, 35.94], [-7.81, 2.29, 34.66], [-6.55, 1.41, 34.66], [-6.55, 0.54, 33.37], [-7.81, 3.15, 33.37], [-7.81, 2.29, 32.08], [-6.55, 1.41, 32.08], [-6.55, 0.55, 30.79], [-7.81, 3.15, 30.81], [-7.8, 2.26, 29.53], [-6.54, 1.43, 29.49], [-6.52, 0.55, 28.14], [-7.81, 3.17, 28.26], [-6.55, 0.36, 40.88], [-7.81, -0.3, 41.11], [-7.81, -1.21, 39.84], [-6.55, -2.06, 39.82], [-6.55, 4.03, 38.5], [-7.81, -0.34, 38.51], [-7.81, -1.2, 37.23], [-6.55, -2.08, 37.23], [-6.55, 0.54, 35.94], [-7.81, -0.33, 35.94], [-7.81, -1.2, 34.66], [-6.55, -2.08, 34.66], [-6.55, 4.03, 33.37], [-7.81, -0.33, 33.37], [-7.81, -1.2, 32.08], [-6.55, -2.08, 32.08], [-6.55, 4.02, 30.83], [-7.81, -0.33, 30.79], [-7.8, -1.18, 29.47], [-6.56, -2.06, 29.5], [-6.55, 3.83, 28.49], [-7.81, -0.28, 28.19], [-9.07, -3.13, 40.88], [-0.26, 6.68, 41.11], [-0.26, 5.77, 39.84], [-9.07, 1.42, 39.82], [-9.07, 0.54, 38.5], [-0.26, 6.64, 38.51], [-0.26, 5.77, 37.23], [-9.07, 1.41, 37.23], [-9.07, -2.95, 35.94], [-0.26, 6.64, 35.94], [-0.26, 5.77, 34.66], [-9.07, 1.41, 34.66], [-9.07, 0.54, 33.37], [-0.26, 6.64, 33.37], [-0.26, 5.77, 32.08], [-9.07, 1.41, 32.08], [-9.07, 0.54, 30.83], [-0.26, 6.65, 30.79], [-0.26, 5.8, 29.47], [-9.07, 1.42, 29.51], [-9.06, 0.36, 28.46], [-0.25, 6.7, 28.19], [-9.07, 0.36, 40.88], [-0.26, 3.19, 41.11], [-0.26, 2.28, 39.84], [-9.07, -2.06, 39.82], [-9.07, -2.95, 38.5], [-0.26, 3.15, 38.51], [-0.26, 2.29, 37.23], [-9.07, -2.08, 37.23], [-9.07, 0.54, 35.94], [-0.26, 3.15, 35.94], [-0.26, 2.29, 34.66], [-9.07, -2.08, 34.66], [-9.07, -2.95, 33.37], [-0.26, 3.15, 33.37], [-0.26, 2.29, 32.08], [-9.07, -2.08, 32.08], [-9.07, -2.95, 30.83], [-0.26, 3.15, 30.81], [-0.27, 2.26, 29.53], [-9.06, -2.06, 29.51], [-9.07, -3.12, 28.46], [-0.25, 3.17, 28.26], [-1.51, 0.36, 40.88], [-2.77, -0.3, 41.11], [-2.77, 5.77, 39.84], [-1.51, 4.91, 39.82], [-1.51, 4.03, 38.5], [-2.77, -0.34, 38.51], [-2.77, 5.77, 37.23], [-1.51, 4.9, 37.23], [-1.51, 0.54, 35.94], [-2.77, -0.33, 35.94], [-2.77, 5.77, 34.66], [-1.51, 4.9, 34.66], [-1.51, 4.03, 33.37], [-2.77, -0.33, 33.37], [-2.77, 5.77, 32.08], [-1.51, 4.9, 32.08], [-1.51, 4.03, 30.83], [-2.77, -0.33, 30.81], [-2.78, 5.77, 29.52], [-1.51, 4.92, 29.5], [-1.51, 3.83, 28.49], [-2.78, -0.33, 28.26], [-1.51, 3.84, 40.88], [-2.77, 3.19, 41.11], [-2.77, 2.28, 39.84], [-1.51, 1.42, 39.82], [-1.51, 0.54, 38.5], [-2.77, 3.15, 38.51], [-2.77, 2.29, 37.23], [-1.51, 1.41, 37.23], [-1.51, 4.03, 35.94], [-2.77, 3.15, 35.94], [-2.77, 2.29, 34.66], [-1.51, 1.41, 34.66], [-1.51, 0.54, 33.37], [-2.77, 3.15, 33.37], [-2.77, 2.29, 32.08], [-1.51, 1.41, 32.08], [-1.52, 0.55, 30.79], [-2.77, 3.16, 30.8], [-2.77, 2.3, 29.5], [-1.53, 1.43, 29.49], [-1.55, 0.55, 28.14], [-2.77, 3.2, 28.23]], "relaxed_positions_A": [[-8.06, 2.32, 6.89], [-6.05, 1.16, 7.45], [-8.06, 0.0, 9.54], [-8.06, 2.33, 11.64], [-6.04, 1.16, 12.25], [-8.06, 2.33, 14.03], [-6.04, 1.16, 14.64], [-8.06, 0.0, 16.68], [-8.06, 2.33, 18.72], [-6.04, 1.16, 19.33], [-8.06, 2.33, 21.11], [-6.04, 1.17, 21.72], [-7.99, 0.02, 23.67], [-8.14, 2.39, 25.69], [-6.33, 1.14, 26.65], [-4.03, 2.32, 6.89], [-2.02, 1.16, 7.45], [-4.03, 0.0, 9.54], [-4.03, 2.33, 11.64], [-2.01, 1.16, 12.25], [-4.03, 2.33, 14.03], [-2.01, 1.16, 14.64], [-4.03, 0.0, 16.68], [-4.03, 2.33, 18.72], [-2.01, 1.16, 19.33], [-4.03, 2.33, 21.11], [-2.02, 1.17, 21.72], [-4.03, -0.0, 23.89], [-4.03, 2.28, 25.98], [-1.73, 1.14, 26.65], [-6.04, -1.16, 6.89], [-4.03, 4.65, 7.45], [-6.04, 3.49, 9.54], [-6.04, -1.16, 11.64], [-4.03, 4.65, 12.25], [-6.04, -1.16, 14.03], [-4.03, 4.65, 14.64], [-6.04, 3.49, 16.68], [-6.04, -1.16, 18.72], [-4.03, 4.65, 19.33], [-6.04, -1.16, 21.11], [-4.03, 4.65, 21.73], [-5.95, 3.44, 23.81], [-6.12, -1.18, 25.83], [-4.03, 4.64, 26.63], [-0.0, 2.32, 6.89], [-8.06, -2.33, 7.45], [-0.0, 0.0, 9.54], [0.0, 2.33, 11.64], [-8.06, -2.33, 12.25], [0.0, 2.33, 14.03], [-8.06, -2.33, 14.64], [0.0, 0.0, 16.68], [0.0, 2.33, 18.72], [-8.06, -2.33, 19.33], [0.0, 2.33, 21.11], [-8.06, -2.33, 21.73], [-0.07, 0.02, 23.67], [-9.99, -1.1, 25.69], [-8.09, -2.31, 26.05], [-2.02, 5.81, 6.89], [-0.0, 4.65, 7.45], [-2.02, 3.49, 9.54], [-2.01, 5.81, 11.64], [0.0, 4.65, 12.25], [-2.01, 5.81, 14.03], [0.0, 4.65, 14.64], [-2.01, 3.49, 16.68], [-2.01, 5.81, 18.72], [0.0, 4.65, 19.33], [-2.01, 5.81, 21.11], [0.0, 4.65, 21.73], [-2.11, 3.44, 23.81], [-1.93, 5.79, 25.83], [-10.03, 1.18, 26.05], [-4.03, 3.85, 40.75], [-5.29, 3.2, 40.99], [-5.29, 2.29, 39.71], [-4.03, 1.43, 39.69], [-4.03, 0.55, 38.37], [-5.29, 3.16, 38.39], [-5.29, 2.29, 37.11], [-4.03, 1.42, 37.11], [-4.03, 4.04, 35.82], [-5.29, 3.16, 35.82], [-5.29, 2.29, 34.53], [-4.03, 1.42, 34.53], [-4.03, 0.55, 33.24], [-5.29, 3.16, 33.24], [-5.29, 2.29, 31.96], [-4.03, 1.42, 31.96], [-4.03, 0.54, 30.7], [-5.28, 3.16, 30.67], [-5.3, 2.3, 29.35], [-4.03, 1.42, 29.35], [-4.03, 0.29, 28.36], [-5.29, 3.21, 28.08], [-4.03, 0.36, 40.75], [-5.29, -0.29, 40.99], [-5.29, -1.2, 39.71], [-4.03, 4.92, 39.69], [-4.03, 4.04, 38.37], [-5.29, -0.33, 38.39], [-5.29, -1.2, 37.11], [-4.03, 4.91, 37.11], [-4.03, 0.55, 35.82], [-5.29, -0.33, 35.82], [-5.29, -1.2, 34.53], [-4.03, 4.91, 34.53], [-4.03, 4.04, 33.24], [-5.29, -0.33, 33.24], [-5.29, -1.2, 31.96], [-4.03, 4.91, 31.96], [-4.03, 4.04, 30.65], [-5.28, -0.33, 30.68], [-5.29, -1.22, 29.37], [-4.03, 4.91, 29.37], [-4.03, 4.08, 28.02], [-5.29, -0.34, 28.12], [-6.55, 3.85, 40.75], [-7.81, 3.2, 40.99], [-7.81, 2.29, 39.71], [-6.55, 1.43, 39.69], [-6.55, 0.55, 38.37], [-7.81, 3.16, 38.39], [-7.81, 2.29, 37.11], [-6.55, 1.42, 37.11], [-6.55, 4.04, 35.82], [-7.81, 3.16, 35.82], [-7.81, 2.29, 34.53], [-6.55, 1.42, 34.53], [-6.55, 0.55, 33.24], [-7.81, 3.16, 33.24], [-7.81, 2.29, 31.96], [-6.55, 1.42, 31.96], [-6.54, 0.54, 30.65], [-7.81, 3.16, 30.69], [-7.8, 2.26, 29.39], [-6.54, 1.43, 29.37], [-6.51, 0.55, 28.01], [-7.82, 3.15, 28.14], [-6.55, 0.36, 40.75], [-7.81, -0.29, 40.99], [-7.81, -1.2, 39.71], [-6.55, -2.06, 39.69], [-6.55, 4.04, 38.37], [-7.81, -0.33, 38.39], [-7.81, -1.2, 37.11], [-6.55, -2.07, 37.11], [-6.55, 0.55, 35.82], [-7.81, -0.33, 35.82], [-7.81, -1.2, 34.53], [-6.55, -2.07, 34.53], [-6.55, 4.04, 33.24], [-7.81, -0.33, 33.24], [-7.81, -1.2, 31.96], [-6.55, -2.07, 31.96], [-6.55, 4.02, 30.7], [-7.8, -0.33, 30.66], [-7.81, -1.18, 29.33], [-6.56, -2.07, 29.37], [-6.55, 3.82, 28.34], [-7.81, -0.28, 28.05], [-9.06, -3.13, 40.75], [-0.25, 6.69, 40.99], [-0.25, 5.78, 39.71], [-9.07, 1.43, 39.69], [-9.06, 0.55, 38.37], [-0.25, 6.65, 38.39], [-0.25, 5.78, 37.11], [-9.06, 1.42, 37.11], [-9.06, -2.94, 35.82], [-0.25, 6.65, 35.82], [-0.25, 5.78, 34.53], [-9.06, 1.42, 34.53], [-9.06, 0.55, 33.24], [-0.25, 6.65, 33.24], [-0.25, 5.78, 31.96], [-9.06, 1.42, 31.96], [-9.07, 0.54, 30.69], [-0.25, 6.65, 30.67], [-0.26, 5.8, 29.33], [-9.07, 1.42, 29.38], [-9.06, 0.38, 28.31], [-0.25, 6.7, 28.05], [-9.06, 0.36, 40.75], [-0.25, 3.2, 40.99], [-0.25, 2.29, 39.71], [-9.07, -2.06, 39.69], [-9.06, -2.94, 38.37], [-0.25, 3.16, 38.39], [-0.25, 2.29, 37.11], [-9.06, -2.07, 37.11], [-9.06, 0.55, 35.82], [-0.25, 3.16, 35.82], [-0.25, 2.29, 34.53], [-9.06, -2.07, 34.53], [-9.06, -2.94, 33.24], [-0.25, 3.16, 33.24], [-0.25, 2.29, 31.96], [-9.06, -2.07, 31.96], [-9.06, -2.95, 30.69], [-0.25, 3.16, 30.69], [-0.27, 2.25, 29.39], [-9.06, -2.07, 29.38], [-9.07, -3.11, 28.31], [-0.25, 3.14, 28.14], [-1.51, 0.36, 40.75], [-2.77, -0.29, 40.99], [-2.77, 5.78, 39.71], [-1.51, 4.92, 39.69], [-1.51, 4.04, 38.37], [-2.77, -0.33, 38.39], [-2.77, 5.78, 37.11], [-1.51, 4.91, 37.11], [-1.51, 0.55, 35.82], [-2.77, -0.33, 35.82], [-2.77, 5.78, 34.53], [-1.51, 4.91, 34.53], [-1.51, 4.04, 33.24], [-2.77, -0.33, 33.24], [-2.77, 5.78, 31.96], [-1.51, 4.91, 31.96], [-1.51, 4.02, 30.7], [-2.77, -0.33, 30.68], [-2.77, 5.76, 29.38], [-1.5, 4.9, 29.37], [-1.51, 3.82, 28.34], [-2.77, -0.34, 28.12], [-1.51, 3.85, 40.75], [-2.77, 3.2, 40.99], [-2.77, 2.29, 39.71], [-1.51, 1.43, 39.69], [-1.51, 0.55, 38.37], [-2.77, 3.16, 38.39], [-2.77, 2.29, 37.11], [-1.51, 1.42, 37.11], [-1.51, 4.04, 35.82], [-2.77, 3.16, 35.82], [-2.77, 2.29, 34.53], [-1.51, 1.42, 34.53], [-1.51, 0.55, 33.24], [-2.77, 3.16, 33.24], [-2.77, 2.29, 31.96], [-1.51, 1.42, 31.96], [-1.52, 0.55, 30.65], [-2.77, 3.16, 30.67], [-2.77, 2.29, 29.35], [-1.52, 1.43, 29.36], [-1.55, 0.55, 28.01], [-2.77, 3.21, 28.08]], "largest_force_eV_per_A": 0.192}, "run_times": ["structure search with the learned potential PET-MAD and D3 (251 atoms): 927 s on 16 vCPUs (AMD EPYC).", "r²SCAN+rVV10 potentials and edges of a bulk crystal in our DFT code, 2 runs (2 to 5 atoms): 5 to 7 s each on 16 vCPUs (AMD EPYC).", "HSE06 band edges of a bulk crystal in our DFT code (5 atoms): 22 s on 16 vCPUs (AMD EPYC).", "HSE06 band edges of a bulk crystal in our DFT code (2 atoms): 6 s on 16 vCPUs (AMD EPYC).", "r²SCAN+rVV10 relaxation of a slab in our DFT code, 3 runs (75 to 251 atoms): 58 to 3,662 s each on 16 vCPUs (AMD EPYC, Intel Xeon).", "r²SCAN+rVV10 single point of a slab in our DFT code, 3 runs (75 to 251 atoms): 25 to 183 s each on 16 vCPUs (AMD EPYC, Intel Xeon)."]}